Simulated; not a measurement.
{"reaction": "Ni(dmap)2 + H2O2 → Ni(dmap)(OOH) + Hdmap", "what": "Protolysis in the gas: the OOH of H2O2 takes the place of dmap on Ni, and that leaves with its H.", "abbreviations": {"Hdmap": "1-dimethylamino-2-propanol, C5H13NO", "dmap": "1-dimethylamino-2-propoxide, C5H12NO"}, "about": "One reaction of two uncharged molecules in the gas. The first is a precursor for atomic layer or chemical vapour deposition, a fragment of one or the product of its earlier exchanges, and the other a co-reactant, etchant, by-product or radical that it may meet. Such reactions run where doses overlap, and are only analogues of those on a surface. The reaction was listed by rule, so the same pair may react faster in another way, and its molecules may never have been made. Each is taken as a monomer, though some, such as BH3 and many of Al's, dimerise. Formulas show which atoms are joined, and no multiple bonds.", "method": {"program": "PySCF 2.15.1, in Gaussian basis sets with density fitting. Elements beyond Kr have scalar-relativistic core potentials, and lighter ones no relativity.", "search": "The learned potential OrbMol-v2 searched each molecule's shapes, conformers and spins. It sought the path from random guesses with the bonds half made, and by drawing the free molecules together, and followed each saddle down on both sides. Isomers of one complex are taken to interconvert freely.", "structures": "The lowest few forms of each molecule and the lowest path's saddles were relaxed in ωB97X-D3(BJ), in def2-TZVP with def2-SVP on C and H. So were that path's intermediates, and the reactants' complex and the deepest one where the potential binds them by over 34 kJ/mol, in one whole spin. That functional also gave the harmonic vibrations (by finite differences), the dipoles, the Mayer bond orders and the Hirshfeld charges, whose free atoms are spherical, spin-restricted Hartree–Fock ones. A structure that is marked as repeated is ωB97X-V's instead, as are its vibrations.", "energies": "Single points on those structures in def2-TZVPD, with no counterpoise correction. ωB97M-V is the main method, and each molecule has the spin that is lowest in it. Open shells are unrestricted, and so is a singlet saddle, pair's complex or molecule with a partly filled d shell, where ωB97X-D3(BJ) finds that lower. Those states were tested for stability only in that functional, from which the others start. The d⁰ molecules of Cr, Ru and Os were tested too, unless a doubt says otherwise, but are taken as open shells only where all four functionals prefer that by 8 kJ/mol or more, since exact exchange favours it. Other singlet molecules are restricted and untested. r²SCAN has no exact exchange, and usually puts barriers too low. Spin–orbit coupling is left out, but for the levels of free O, OH and halogen atoms, which are from separate first-order PBE0 runs in our DFT code.", "thermal_terms": "Ideal gases at 1 bar, of rigid rotors with unscaled harmonic vibrations, each in one conformer. The entropy of modes under about 100 cm⁻¹ is damped by Grimme's formula. All the methods share these terms.", "rates": "Transition-state theory from the free reactants over each saddle, with Eckart's tunnelling. That is in series with their meeting, as hard spheres 5 Å across, and with the products' parting, by detailed balance with such a meeting (or for a single product, with its falling apart at kT/h). They're forward rates, in the limit of high pressure, with any complex in a steady state. An error of 10 kJ/mol changes one eightfold at 300 °C. The shared entropies' error can be tenfold too, and isn't in the spread."}, "known_errors": ["Against measurements on small molecules, ωB97M-V missed three of our five marks. Its reaction enthalpies are off by 7 kJ/mol on average (8%) in 27 cases with no transition metal, which passed, and by 20 (24%) in 14 with one, which missed. Its 16 rates of abstraction are off threefold on average, which passed. Its 12 other rates are off twentyfold, and their changes between like cases by 106%, which missed. The worst are its only two of transition metals: Ti(NMe2)4 with NH3 is ten million times too slow, for no known reason, and Fe(CO)4 with H2, which changes spin, 20,000 times too fast. Its 20 activation energies are off by 7 kJ/mol (42%), which missed. In that order CCSD(T), which lacks that Ti case, is off by 6%, 16%, elevenfold, eightfold and 21%. Four more cases have no calculated rate. Nearly all the rates are of silanes and germanes, and none is of Mo, W, Ru, Rh or Ir, nor of an exchange between centres, a silylation, an addition to an oxo or a transfer of O.", "In 47 random cases with a rate, most of them small, a separate search from other random starts gave one over ten times higher in 1 (2%), by 300,000 times, and over ten times lower in 2.", "DFT refines only the potential's lowest saddle for a stage, unless that fails. "], "molecules": {"Ni(dmap)2": {"spin": "singlet", "other_spins_over_it_kJ_mol": {"triplet": {"ωB97M-V": 12.9, "PW6B95-D3(BJ)": 12.9, "PBE0-D3(BJ)": 5.3, "r²SCAN-D4": 21.1}}, "reacting_bonds": ["Ni–O 1.84 Å, order 0.71; summed over that group's 2 donor atoms, 1.19"], "charges_e": ["Ni +0.17"], "dipole_D": 0.41, "symmetry_number": 2}, "H2O2": {"spin": "singlet", "reacting_bonds": ["H–O 0.97 Å, order 0.98"], "dipole_D": 1.85, "symmetry_number": 2}, "Ni(dmap)(OOH)": {"spin": "triplet", "other_spins_over_it_kJ_mol": {"singlet, as one determinant that mixes spins (⟨S²⟩ is 0.30 in ωB97M-V), so the pure spin's gap can be twice this": {"ωB97M-V": 11.1, "PW6B95-D3(BJ)": 8.4, "PBE0-D3(BJ)": 16.1, "r²SCAN-D4": 8.2}}, "reacting_bonds": ["Ni–O 1.79 Å, order 0.88; summed over that group's 2 donor atoms, 0.92"], "charges_e": ["Ni +0.37"], "dipole_D": 3.74, "symmetry_number": 1}, "Hdmap": {"spin": "singlet", "reacting_bonds": ["H–O 0.97 Å, order 0.96"], "dipole_D": 2.67, "symmetry_number": 1}}, "reaction_enthalpy_at_298_K_kJ_mol": {"ωB97M-V": 72.7, "PW6B95-D3(BJ)": 66.1, "PBE0-D3(BJ)": 57.4, "r²SCAN-D4": 68.4, "range": "15.3 kJ/mol, 23% of their mean size", "signs": "agree"}, "of_which_zero_point_kJ_mol": -3.3, "reaction_entropy_at_298_K_J_mol_K": 74.2, "ωB97M-V_reaction_free_energy_at_1_bar_kJ_mol": {"100 °C": 45.0, "200 °C": 37.5, "300 °C": 30.0, "400 °C": 22.4}, "paths": [{"whole_spin": "singlet", "tries": 100, "path": "The lowest found. A lower one may exist.", "stages": [{"saddle_between": "the reactants' complex and the products' complex, by descents on the potential, whose saddle is like this one", "imaginary_mode_cm-1": "688i", "enthalpy_over_the_free_reactants_at_298_K_kJ_mol": {"ωB97M-V": 18.4, "PW6B95-D3(BJ)": 20.4, "PBE0-D3(BJ)": 9.7, "r²SCAN-D4": -0.4, "range": "20.8 kJ/mol, 170% of their mean size", "signs": "too near zero to tell"}, "of_which_zero_point_kJ_mol": -3.5, "entropy_at_298_K_J_mol_K": -168.2, "parting": ["Ni–O 1.91 Å, order 0.57", "H–O 1.15 Å, order 0.57"], "forming": ["Ni–O 1.94 Å, order 0.56; summed over that group's 2 donor atoms, 0.60", "H–O 1.28 Å, order 0.39"], "charge_on_the_first_reactants_atoms_e": 0.12, "structure_Å": "Ni 0.00 0.00 0.00; C 1.48 3.29 -0.54; H 2.50 3.08 -0.88; H 1.30 4.38 -0.61; H 1.38 2.97 0.50; C 0.48 2.51 -1.40; H 0.62 2.82 -2.46; O 0.77 1.13 -1.32; C -0.95 2.83 -0.96; H -1.03 2.55 0.10; H -1.12 3.92 -1.04; N -1.99 2.11 -1.71; C -3.28 2.26 -1.05; H -4.05 1.67 -1.58; H -3.61 3.31 -1.01; H -3.22 1.88 -0.02; C -2.07 2.54 -3.10; H -1.13 2.34 -3.62; H -2.30 3.62 -3.19; H -2.86 1.97 -3.62; C 0.89 0.72 3.83; H 0.95 1.81 3.95; H 0.56 0.28 4.78; H 1.90 0.35 3.59; C -0.06 0.39 2.68; H -1.07 0.77 2.97; O 0.37 0.98 1.49; C -0.17 -1.12 2.46; H 0.85 -1.54 2.40; H -0.72 -1.65 3.26; N -0.81 -1.35 1.14; C -2.26 -1.09 1.20; H -2.75 -1.80 1.89; H -2.44 -0.07 1.55; H -2.68 -1.20 0.19; C -0.57 -2.72 0.66; H -1.04 -2.84 -0.33; H -0.99 -3.46 1.37; H 0.51 -2.89 0.56; O -0.35 -0.81 -1.73; H 0.17 0.19 -1.95; O -1.74 -0.64 -2.04; H -1.85 0.35 -1.90"}], "lowest_complexes_found": [{"what": "the reactants' complex", "enthalpy_over_the_free_reactants_at_298_K_kJ_mol": {"ωB97M-V": -56.1, "PW6B95-D3(BJ)": -52.1, "PBE0-D3(BJ)": -54.5, "r²SCAN-D4": -57.4, "range": "5.3 kJ/mol, 10% of their mean size", "signs": "agree"}, "entropy_at_298_K_J_mol_K": -153.6, "parting": ["Ni–O 1.86 Å, order 0.62; summed over that group's 2 donor atoms, 1.12", "H–O 1.01 Å, order 0.86"], "forming": ["Ni–O 3.21 Å, order 0.04", "H–O 1.64 Å, order 0.15"], "charge_on_the_first_reactants_atoms_e": 0.09}]}, {"whole_spin": "triplet", "tries": 184, "path": "The lowest found. A lower one may exist.", "stages": [{"repeated": "So it was repeated in ωB97X-V, which gave any structure and vibrations here. ", "saddle_between": "the reactants' complex and the products' complex, by descents on the potential, whose saddle is like this one", "imaginary_mode_cm-1": "130i", "enthalpy_over_the_free_reactants_at_298_K_kJ_mol": {"ωB97M-V": -48.0, "PW6B95-D3(BJ)": -39.2, "PBE0-D3(BJ)": -50.7, "r²SCAN-D4": -41.2, "range": "11.5 kJ/mol, 26% of their mean size", "signs": "agree"}, "of_which_zero_point_kJ_mol": -7.1, "entropy_at_298_K_J_mol_K": -153.4, "parting": ["Ni–O 2.03 Å, order 0.46; summed over that group's 2 donor atoms, 0.79", "H–O 1.11 Å, order 0.63"], "forming": ["Ni–O 2.18 Å, order 0.31", "H–O 1.35 Å, order 0.35"], "charge_on_the_first_reactants_atoms_e": 0.05, "spin_on_them": 1.96, "structure_Å": "Ni 0.00 0.00 0.00; C 0.21 -0.69 -4.17; H 1.01 -0.48 -4.90; H -0.61 0.04 -4.34; H -0.18 -1.70 -4.35; C 0.72 -0.57 -2.73; H 1.54 -1.31 -2.60; O -0.31 -0.87 -1.81; C 1.27 0.84 -2.46; H 0.50 1.58 -2.75; H 2.18 1.04 -3.07; N 1.55 1.03 -1.03; C 2.81 0.38 -0.63; H 2.92 0.46 0.46; H 2.77 -0.69 -0.89; H 3.67 0.84 -1.15; C 1.59 2.45 -0.65; H 0.63 2.92 -0.92; H 1.73 2.52 0.44; H 2.42 2.97 -1.17; C 0.25 0.50 3.98; H -0.33 1.42 3.77; H 1.28 0.80 4.24; H -0.19 0.00 4.86; C 0.26 -0.40 2.75; H 0.87 -1.30 3.01; O 0.83 0.25 1.66; C -1.16 -0.86 2.41; H -1.83 0.02 2.43; H -1.55 -1.60 3.14; N -1.21 -1.40 1.04; C -0.50 -2.68 0.92; H 0.55 -2.56 1.23; H -0.98 -3.46 1.55; H -0.51 -3.00 -0.13; C -2.59 -1.56 0.57; H -3.14 -2.31 1.17; H -3.12 -0.59 0.63; H -2.58 -1.88 -0.48; O -1.75 0.83 -1.00; H -1.25 0.09 -1.66; O -1.57 2.09 -1.64; H -2.49 2.32 -1.85"}]}], "rates": {"whole_spin": "triplet", "°C": [100, 200, 300, 400], "log10_rate_constant_cm3_per_molecule_and_s": {"ωB97M-V": [-15.9, -13.7, -12.2, -11.2], "PW6B95-D3(BJ)": [-14.9, -12.9, -11.6, -11.2], "PBE0-D3(BJ)": [-13.7, -12.0, -10.8, -10.4], "r²SCAN-D4": [-15.3, -13.2, -11.8, -11.1], "range": [2.2, 1.7, 1.4, 0.8]}, "ωB97M-V_log10_chance_per_collision": [-6.5, -4.3, -2.9, -2.0], "ωB97M-V_limited_at_300_°C_by": "the products' parting, so this is only a ceiling, and the need to line up can make the real rate far lower", "ωB97M-V_tunnelling_factor_at_the_highest_saddle": [1.0, 1.0, 1.0, 1.0]}, "doubts": ["Some of these results are doubtful; see the notes after them."], "notes_on_the_results": {"doubts": ["The singlet saddle mixes spins (⟨S²⟩ is 0.15 in ωB97M-V, for 0), so one determinant describes it poorly, and nothing was projected out.", "On the potential the singlet saddle's descent towards the reactants stops in a strained form, about 21 kJ/mol over them. The way between the two wasn't sought, so the barrier may be higher.", "The rate is the triplet path's, which the reactants in their lowest spins can reach only by a change of spin. That crossing wasn't calculated, and can make it far slower.", "The singlet path, which the reactants enter with no crossing, gives a log10 rate constant of -16.7 at 300 °C in ωB97M-V, which is what would remain if they never crossed on the way in.", "Its highest saddle lies below the free reactants in electronic energy, where transition-state theory overstates the rate. No barrier was sought on the way into the complex before it."]}, "run_times": ["search over shapes, conformers and spins, with the learned potential OrbMol-v2 (39 atoms): 266 s on 16 vCPUs (AMD EPYC).", "ωB97X-D3(BJ) relaxations and vibrations, and single points in four functionals, in PySCF (39 atoms): 8,293 s on 32 vCPUs (AMD EPYC).", "search over shapes, conformers and spins, with the learned potential OrbMol-v2, 3 runs (4 to 23 atoms): 14 to 156 s each on 4 vCPUs (AMD EPYC).", "ωB97X-D3(BJ) relaxations and vibrations, and single points in four functionals, in PySCF (4 atoms): 23 s on 4 vCPUs (AMD EPYC).", "ωB97X-D3(BJ) relaxations and vibrations, and single points in four functionals, in PySCF (23 atoms): 7,668 s on 16 vCPUs (AMD EPYC).", "ωB97X-D3(BJ) relaxations and vibrations, and single points in four functionals, in PySCF (20 atoms): 757 s on 8 vCPUs (AMD EPYC).", "search for a reaction's path, with the learned potential OrbMol-v2, 2 runs (43 atoms): 3,302 to 4,686 s each on 16 vCPUs (AMD EPYC).", "ωB97X-D3(BJ) saddle search and vibrations, and single points in four functionals, in PySCF, 2 runs (43 atoms): 20,025 to 20,447 s each on 32 vCPUs (AMD EPYC, Intel Xeon).", "ωB97X-D3(BJ) relaxation of a complex, its vibrations, and single points in four functionals, in PySCF (43 atoms): 23,963 s on 32 vCPUs (AMD EPYC).", "ωB97X-V saddle search and vibrations, and single points in four functionals, in PySCF (43 atoms): 47,128 s on 32 vCPUs (AMD EPYC).", "search for a reaction's path, with the learned potential OrbMol-v2 (43 atoms): 2,384 s on 32 vCPUs (AMD EPYC)."]}